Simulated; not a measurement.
{"reaction": "Al(CH3)2Cl + SiF2 → Al(SiF2CH3)(CH3)Cl", "what": "Insertion in the gas: SiF2 inserts into the Al–CH3 bond.", "about": "One reaction of two uncharged molecules in the gas. The first is a precursor for atomic layer or chemical vapour deposition, a fragment of one or the product of its earlier exchanges, and the other a co-reactant, etchant, by-product or radical that it may meet. Such reactions run where doses overlap, and are only analogues of those on a surface. The reaction was listed by rule, so the same pair may react faster in another way, and its molecules may never have been made. Each is taken as a monomer, though some, such as BH3 and many of Al's, dimerise. Formulas show which atoms are joined, and no multiple bonds.", "method": {"program": "PySCF 2.15.1, in Gaussian basis sets with density fitting. Elements beyond Kr have scalar-relativistic core potentials, and lighter ones no relativity.", "search": "The learned potential OrbMol-v2 searched each molecule's shapes, conformers and spins. It sought the path from random guesses with the bonds half made, and by drawing the free molecules together, and followed each saddle down on both sides. Isomers of one complex are taken to interconvert freely.", "structures": "The lowest few forms of each molecule and the lowest path's saddles were relaxed in ωB97X-D3(BJ), in def2-TZVP with def2-SVP on C and H. So were that path's intermediates, and the reactants' complex and the deepest one where the potential binds them by over 34 kJ/mol, in one whole spin. That functional also gave the harmonic vibrations (by finite differences), the dipoles, the Mayer bond orders and the Hirshfeld charges, whose free atoms are spherical, spin-restricted Hartree–Fock ones.", "energies": "Single points on those structures in def2-TZVPD, with no counterpoise correction. ωB97M-V is the main method, and each molecule has the spin that is lowest in it. Open shells are unrestricted, and so is a singlet saddle, pair's complex or molecule with a partly filled d shell, where ωB97X-D3(BJ) finds that lower. Those states were tested for stability only in that functional, from which the others start. The d⁰ molecules of Cr, Ru and Os were tested too, unless a doubt says otherwise, but are taken as open shells only where all four functionals prefer that by 8 kJ/mol or more, since exact exchange favours it. Other singlet molecules are restricted and untested. r²SCAN has no exact exchange, and usually puts barriers too low. Spin–orbit coupling is left out, but for the levels of free O, OH and halogen atoms, which are from separate first-order PBE0 runs in our DFT code.", "CCSD(T)": "On restricted Hartree–Fock orbitals with a frozen core, in def2-TZVPP, plus MP2's change on going to def2-QZVPP. It isn't extrapolated to a complete basis. Transition metals' outer s and p shells, and the d shells of Ga to Br and In to I, are correlated in these valence bases with no counterpoise correction, which overbinds their saddles and complexes (by up to 26 kJ/mol, or 39%, in a few tests in MP2).", "thermal_terms": "Ideal gases at 1 bar, of rigid rotors with unscaled harmonic vibrations, each in one conformer. The entropy of modes under about 100 cm⁻¹ is damped by Grimme's formula. All the methods share these terms."}, "known_errors": ["Against measurements on small molecules, ωB97M-V missed three of our five marks. Its reaction enthalpies are off by 7 kJ/mol on average (8%) in 27 cases with no transition metal, which passed, and by 20 (24%) in 14 with one, which missed. Its 16 rates of abstraction are off threefold on average, which passed. Its 12 other rates are off twentyfold, and their changes between like cases by 106%, which missed. The worst are its only two of transition metals: Ti(NMe2)4 with NH3 is ten million times too slow, for no known reason, and Fe(CO)4 with H2, which changes spin, 20,000 times too fast. Its 20 activation energies are off by 7 kJ/mol (42%), which missed. In that order CCSD(T), which lacks that Ti case, is off by 6%, 16%, elevenfold, eightfold and 21%. Four more cases have no calculated rate. Nearly all the rates are of silanes and germanes, and none is of Mo, W, Ru, Rh or Ir, nor of an exchange between centres, a silylation, an addition to an oxo or a transfer of O.", "In 47 random cases with a rate, most of them small, a separate search from other random starts gave one over ten times higher in 1 (2%), by 300,000 times, and over ten times lower in 2.", "DFT refines only the potential's lowest saddle for a stage, unless that fails. "], "molecules": {"Al(CH3)2Cl": {"spin": "singlet", "reacting_bonds": ["Al–C 1.94 Å, order 1.10"], "charges_e": ["Al +0.58"], "dipole_D": 2.18, "symmetry_number": 2}, "SiF2": {"spin": "singlet", "dipole_D": 1.09, "symmetry_number": 2}, "Al(SiF2CH3)(CH3)Cl": {"spin": "singlet", "reacting_bonds": ["Al–Si 2.45 Å, order 0.89", "Si–C 1.85 Å, order 1.13"], "charges_e": ["Al +0.48", "Si +0.35"], "dipole_D": 0.7, "symmetry_number": 1}}, "the_parted_bond_in_the_product": "Al–C 3.68 Å, order 0.00", "reaction_enthalpy_at_298_K_kJ_mol": {"ωB97M-V": -112.5, "PW6B95-D3(BJ)": -129.0, "PBE0-D3(BJ)": -145.9, "r²SCAN-D4": -146.1, "CCSD(T)": -128.2, "range": "33.6 kJ/mol, 25% of their mean size", "signs": "agree"}, "of_which_zero_point_kJ_mol": 9.6, "reaction_entropy_at_298_K_J_mol_K": -163.0, "ωB97M-V_reaction_free_energy_at_1_bar_kJ_mol": {"100 °C": -51.2, "200 °C": -34.3, "300 °C": -17.4, "400 °C": -0.7}, "paths": [{"whole_spin": "singlet", "tries": 240, "path": "The lowest found, which DFT didn't confirm whole, so it has no rate. A lower one may exist.", "stages": [{"no_saddle_in_DFT": "The potential has one between the reactants' complex and the product. DFT converged one from it, but its descents didn't reach those minima.", "electronic_energy_of_the_potentials_saddle_over_the_free_reactants_kJ_mol": {"ωB97M-V": -18.5, "PW6B95-D3(BJ)": -32.5, "PBE0-D3(BJ)": -41.8, "r²SCAN-D4": -47.9, "range": "29.4 kJ/mol, 84% of their mean size", "signs": "agree"}}], "lowest_complexes_found": [{"what": "the reactants' complex", "enthalpy_over_the_free_reactants_at_298_K_kJ_mol": {"ωB97M-V": -78.3, "PW6B95-D3(BJ)": -82.6, "PBE0-D3(BJ)": -82.1, "r²SCAN-D4": -85.0, "range": "6.7 kJ/mol, 8% of their mean size", "signs": "agree"}, "entropy_at_298_K_J_mol_K": -167.8, "parting": ["Al–C 1.94 Å, order 1.11"], "forming": ["Al–Si 3.05 Å, order 0.05", "Si–C 4.15 Å, order 0.00"], "other_bonds_between_the_two": ["Al–F 1.87 Å, order 0.50", "Cl–Si 2.40 Å, order 0.61"], "charge_on_the_first_reactants_atoms_e": 0.03}]}], "run_times": ["search over shapes, conformers and spins, with the learned potential OrbMol-v2, 3 runs (3 to 13 atoms): 10 to 39 s each on 4 vCPUs (AMD EPYC).", "ωB97X-D3(BJ) relaxations and vibrations, and single points in four functionals, in PySCF, 2 runs (3 to 10 atoms): 40 to 141 s each on 4 vCPUs (AMD EPYC).", "ωB97X-D3(BJ) relaxations and vibrations, and single points in four functionals, in PySCF (13 atoms): 538 s on 8 vCPUs (Intel Xeon).", "search for a reaction's path, with the learned potential OrbMol-v2, 2 runs (13 atoms): 353 to 590 s each on 16 vCPUs (AMD EPYC, Intel Xeon).", "ωB97X-D3(BJ) saddle search and vibrations, and single points in four functionals, in PySCF (13 atoms): 3,535 s on 8 vCPUs (AMD EPYC).", "ωB97X-D3(BJ) relaxation of a complex, its vibrations, and single points in four functionals, in PySCF (13 atoms): 641 s on 8 vCPUs (AMD EPYC).", "CCSD(T) in a triple-zeta basis, and MP2 in that and a quadruple-zeta one, in PySCF (10 atoms): 167 s on 8 vCPUs (AMD EPYC).", "CCSD(T) in a triple-zeta basis, and MP2 in that and a quadruple-zeta one, in PySCF (3 atoms): 43 s on 4 vCPUs (AMD EPYC).", "CCSD(T) in a triple-zeta basis, and MP2 in that and a quadruple-zeta one, in PySCF (13 atoms): 1,645 s on 16 vCPUs (Intel Xeon)."]}